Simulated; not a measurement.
{"formula": "Cs2NaLuAt6", "space_group": "Fm-3m", "property": "relaxed structure and formation energy", "method": {"name": "r²SCAN+rVV10", "program": "our DFT code", "known_error": "On compounds with a large volume per atom in our tests, it missed measured formation enthalpies by 0.06 eV per atom and volumes by 1.7% on average."}, "notes": ["A learned potential took the relaxation's first steps, and DFT finished it. No distortion of lower symmetry was looked for, except any that an order of spins or orbitals brings, so the crystal may be unstable against one.", "The values with spin–orbit coupling rest on a further run, with no atom moved. All the others leave it out. In our tests on six compounds, our DFT code and VASP differed by 0.01 eV per atom on average in the coupling's effect on the formation energy.", "The hull is built from a list of measured and predicted phases of these elements, in the same method. Most of those were relaxed by a learned potential and then loosely by DFT, which in a few left the potential's cell as it was.", "Our list of phases has no other structure of this formula, so none was compared.", "Nearly all the compounds of At from which the hull is built are copies of like elements' compounds, so a missing competing phase is likelier than usual.", "Spin–orbit coupling, left out unless a result names it, is strong in At. In our r²SCAN tests it raised four astatides' formation energies by 0.2 eV per At atom, lowered KAtF₄'s by as much, and narrowed the astatides' gaps by up to 0.9 eV.", "Astatine has no stable isotope, so this crystal is radioactive.", "The gap in r²SCAN+rVV10 is typically 20 to 30% too narrow, by our tests.", "With spin–orbit coupling a gap in r²SCAN+rVV10 is usually too narrow, so it needn't be nearer the real one than the gap without."], "values": {"formation_energy_eV_per_atom": -1.391, "energy_above_hull_meV_per_atom": 25, "band_gap_eV": 3.19, "gap_is_direct": true, "least_direct_gap_eV": 3.19, "density_g_per_cm3": 6.08, "volume_Å3_per_atom": 47.07, "magnetic_order": "none", "formation_energy_with_spin_orbit_eV_per_atom": -1.265, "band_gap_with_spin_orbit_eV": 2.59, "least_direct_gap_with_spin_orbit_eV": 2.59, "dimensions_of_bonding": 3, "is_polar": false, "nearest_neighbours_Å": {"Lu–At": 3.03, "Na–At": 3.14, "Cs–At": 4.37}, "neighbours": {"Cs": "12 At at 4.37 Å [CsAt₁₂ cuboctahedron]", "Na": "6 At at 3.14 Å [NaAt₆ octahedron]", "Lu": "6 At at 3.03 Å [LuAt₆ octahedron]", "At": "1 Lu at 3.03 Å, 1 Na at 3.14 Å and 4 Cs at 4.37 Å"}, "lowest_mixture_of_other_formulas": [{"formula": "Cs3Lu2At9", "space_group": "P6_3/mmc", "share_of_atoms": 0.467, "formation_energy_eV_per_atom": -1.428, "structure_is_by_analogy": true}, {"formula": "Cs3LuAt6", "space_group": "P4_2/m", "share_of_atoms": 0.333, "formation_energy_eV_per_atom": -1.492, "structure_is_by_analogy": true}, {"formula": "NaAt", "space_group": "Fm-3m", "share_of_atoms": 0.2, "formation_energy_eV_per_atom": -1.26, "structure_is_by_analogy": true}], "energy_above_that_mixture_meV_per_atom": 25}, "structure": {"cell": {"a": 12.348}, "sites": [["Cs", "8c", 0.25, 0.25, 0.25], ["Na", "4a", 0, 0, 0], ["Lu", "4b", 0.5, 0.5, 0.5], ["At", "24e", 0.2543, 0, 0]], "relaxed_in": "r²SCAN+rVV10", "before_relaxation": {"source": "a guess, made by putting other elements into another crystal's structure, with its cell estimated from like compounds, by learned potentials and a fit to DFT's volumes", "space_group": "Fm-3m", "cell": {"a": 12.553}, "sites": [["Cs", "8c", 0.25, 0.25, 0.25], ["Na", "4a", 0, 0, 0], ["Lu", "4b", 0.5, 0.5, 0.5], ["At", "24e", 0.2575, 0, 0]]}}, "notes_on_the_results": {"notes": ["The formation energy is relative to bcc Cs, bcc Na, hcp Lu (ferromagnetic in r²SCAN+rVV10, unlike the real metal; the moments lower that metal by about 25 meV per Lu atom) and solid At₂ (a calculated form, as the solid has never been made).", "The relaxed crystal is itself among the listed phases, one built by analogy with a form of Cs₂NaYI₆.", "No moments survive from a start with parallel spins.", "The band gap is direct, at Γ."]}, "run_times": {"relaxation_and_ground_state": ["The learned potential PET-MAD, first guess at the structure, which DFT may not use (10 atoms): 16 s on 4 vCPUs (AMD EPYC).", "Our DFT code, r²SCAN+rVV10 single point, 2 runs (10 atoms): 40 s (16 k-points) and 49 s (3×3×3 k-mesh, spin-polarised) on 4 vCPUs (Intel Xeon).", "Our DFT code, r²SCAN+rVV10 relaxation (10 atoms, 3×3×3 k-mesh, 16 steps): 6.2 min on 4 vCPUs (Intel Xeon).", "Our DFT code, r²SCAN+rVV10 relaxation (10 atoms, 5×5×5 k-mesh, 2 steps): 21 s on 16 vCPUs (Intel Xeon).", "Our DFT code, r²SCAN+rVV10 single point with band energies, 2 runs (10 atoms, 3×3×3 k-mesh): 42 s (bands at 2 k-points) and 75 s (bands at 22 k-points) on 4 vCPUs (Intel Xeon).", "Our DFT code, r²SCAN+rVV10+SOC single point with band energies, 2 runs (10 atoms, 16 k-points): 2.1 min (bands at 6 k-points) and 4.4 min (with a search for the band edges over many further k-points) on 16 vCPUs (Intel Xeon).", "Together these used 2.5 vCPU-hours."]}}